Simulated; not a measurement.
{"title": "Ordered monolayers of R–PO(OH)₂ (R = 1H,1H,2H,2H-perfluorodecyl) on bare Ni(111)", "method": "Plane-wave PAW DFT in VASP 6.6.1, at 0 K with no vibrations. rev-vdW-DF2 relaxed the structures, and r²SCAN+rVV10, optB88-vdW and BEEF-vdW are single points on those. The three vdW-DFs use VASP's recommended PAW datasets at 500 eV, and r²SCAN+rVV10 harder ones at 600 eV. The single points have real-space projectors, a dipole correction and on a metal a finer mesh of k-points than the relaxations. Smearing is Gaussian, of 0.15 eV on a metal and otherwise 0.03, and energies are extrapolated to none. At each density, rigid molecules with extended chains were packed from random starts, the learned potential PET-MAD-S with D3 relaxed and varied the best of those, and DFT relaxed the lowest few. The free molecule is the lowest of up to four conformers, with its chain extended. The face is a ferromagnet, with collinear spins.", "known_errors": "This kind of calculation missed our marks against measured monolayers, each of which was compared at its measured density, or else at the one with the lowest energy per molecule. For 33 layers the change of work function was off by 0.5 to 0.6 eV (69 to 87%, by the functional), mostly too negative, which is about as poor as guessing one value. Only 8 of those were measured from a clean face, and there rev-vdW-DF2 was off by 0.4 eV (56%). The tilts of 22 were off by 23° (109%), mostly too large. The thicknesses of 13 were off by 18%, and the densities of 18 by 19%, both mostly too small. The energies are unchecked. A second, harder search of 55 random layers found a packing over 0.1 eV lower for 3 of them, by up to 0.3 eV (16%). It moved their changes of work function, which depend strongly on the packing, by about 0.14 eV (12%) on average, and by up to 1.6 eV. Finer k-points moved 16 layers' energies by at most 0.02 eV (0.3% on average). The layer is a perfect crystal with at most three molecules in its cell, on a flat face. So small a cell can space the heads unevenly, which overstates a layer's crowding. A real layer has disordered chains, domains and pinholes, and may rebuild the face, as thiolates do on Cu, Ag and Au by binding adatoms. The search started from the stated form of the head, with acidic protons free to move, so another form may be lower. No barrier to forming the layer, or to its falling apart, was calculated. The energies leave out the entropy that a gas loses on binding, and any solvent, so they don't by themselves say which density forms. ", "face": {"name": "bare Ni(111)", "made": "The slab was cut from the bulk crystal, with 4 atomic layers. The lowest 2 are held at the bulk's places. It keeps the lattice constants of r²SCAN+rVV10, and was relaxed again in each layer's own cell."}, "molecule": {"formula": "C₁₀H₆F₁₇O₃P", "smiles": "OP(=O)(O)CCC(F)(F)C(F)(F)C(F)(F)C(F)(F)C(F)(F)C(F)(F)C(F)(F)C(F)(F)F", "R": "1H,1H,2H,2H-perfluorodecyl"}, "equation": "R–PO(OH)₂ → RPO₃* + H₂", "notation": "* marks what is on the face, and a negative energy is downhill from the clean face and the gas. A tilt is from the face's normal, and the thickness runs from the clean face's highest atom to each molecule's highest, both other than H, and is averaged over the cell's molecules. The change of work function is that of the vacuum level over the face, against that under the slab. The change of moment is the whole cell's spin less the clean slab's, and is uncertain by about 0.2 μB, a third of a thiolate's.", "layers": [{"molecules_per_nm²": 3.21, "area_per_molecule_Å²": 31.2, "molecules_in_the_cell": 1, "k_points": "7×9, and 5×6 in r²SCAN+rVV10", "energy_of_the_equation_per_molecule_eV": {"rev-vdW-DF2": -1.49, "r²SCAN+rVV10": -2.24, "optB88-vdW": -2.1, "BEEF-vdW": -1.27}, "energy_per_area_in_rev-vdW-DF2_eV_per_nm²": -4.8, "change_of_work_function_eV": {"rev-vdW-DF2": 0.8, "r²SCAN+rVV10": 1.04, "optB88-vdW": 0.87, "BEEF-vdW": 1.04}, "change_of_moment_per_molecule_μB": {"rev-vdW-DF2": 0.5, "r²SCAN+rVV10": 0.3, "optB88-vdW": 0.4, "BEEF-vdW": 0.5}, "work_function_of_the_clean_slab_eV": {"rev-vdW-DF2": 5.38, "r²SCAN+rVV10": 5.02, "optB88-vdW": 5.38, "BEEF-vdW": 5.28}, "tilt_of_each_tail_degrees": [38], "thickness_Å": 14.2, "gauche_bonds_within_the_cell's_tails": 0, "each_molecule's_bonds_to_the_face_Å": ["O–Ni 1.96, O–Ni 1.99, O–Ni 2.00, O–Ni 2.02"], "packings_relaxed_with_the_potential": 80, "DFT's_other_packings_above_it_eV_per_molecule": [0.02, 0.06]}, {"molecules_per_nm²": 2.75, "area_per_molecule_Å²": 36.4, "molecules_in_the_cell": 1, "k_points": "7×7, and 5×5 in r²SCAN+rVV10", "energy_of_the_equation_per_molecule_eV": {"rev-vdW-DF2": -1.44, "r²SCAN+rVV10": -2.01, "optB88-vdW": -2.01, "BEEF-vdW": -1.32}, "energy_per_area_in_rev-vdW-DF2_eV_per_nm²": -4.0, "change_of_work_function_eV": {"rev-vdW-DF2": 0.91, "r²SCAN+rVV10": 1.14, "optB88-vdW": 0.99, "BEEF-vdW": 1.16}, "change_of_moment_per_molecule_μB": {"rev-vdW-DF2": 0.4, "r²SCAN+rVV10": 0.3, "optB88-vdW": 0.3, "BEEF-vdW": 0.4}, "work_function_of_the_clean_slab_eV": {"rev-vdW-DF2": 5.36, "r²SCAN+rVV10": 5.01, "optB88-vdW": 5.38, "BEEF-vdW": 5.28}, "tilt_of_each_tail_degrees": [45], "thickness_Å": 13.3, "gauche_bonds_within_the_cell's_tails": 0, "each_molecule's_bonds_to_the_face_Å": ["O–Ni 1.90, O–Ni 1.92, O–Ni 1.93"], "packings_relaxed_with_the_potential": 74, "DFT's_other_packings_above_it_eV_per_molecule": [0.01, 0.01]}, {"molecules_per_nm²": 2.4, "area_per_molecule_Å²": 41.6, "molecules_in_the_cell": 1, "k_points": "7×7, and 5×5 in r²SCAN+rVV10", "energy_of_the_equation_per_molecule_eV": {"rev-vdW-DF2": -1.44, "r²SCAN+rVV10": -2.05, "optB88-vdW": -1.95, "BEEF-vdW": -1.26}, "energy_per_area_in_rev-vdW-DF2_eV_per_nm²": -3.5, "change_of_work_function_eV": {"rev-vdW-DF2": 1.06, "r²SCAN+rVV10": 1.25, "optB88-vdW": 1.11, "BEEF-vdW": 1.27}, "change_of_moment_per_molecule_μB": {"rev-vdW-DF2": 0.3, "r²SCAN+rVV10": 0.5, "optB88-vdW": 0.2, "BEEF-vdW": 0.3}, "work_function_of_the_clean_slab_eV": {"rev-vdW-DF2": 5.37, "r²SCAN+rVV10": 5.01, "optB88-vdW": 5.39, "BEEF-vdW": 5.27}, "tilt_of_each_tail_degrees": [50], "thickness_Å": 12.5, "gauche_bonds_within_the_cell's_tails": 0, "each_molecule's_bonds_to_the_face_Å": ["O–Ni 1.90, O–Ni 1.90, O–Ni 1.94"], "packings_relaxed_with_the_potential": 78, "DFT's_other_packings_above_it_eV_per_molecule": [0.05, 0.13]}], "between_the_densities": {"molecules_per_nm²_with_the_lowest_energy_per_molecule": {"rev-vdW-DF2": 3.21, "r²SCAN+rVV10": 3.21, "optB88-vdW": 3.21, "BEEF-vdW": 2.75}, "one_density_is_within_0.05_eV_of_the_lowest_in_every_method": true, "energy_of_each_added_molecule_eV": {"from 2.40 to 2.75 per nm²": {"rev-vdW-DF2": -1.4, "r²SCAN+rVV10": -1.7, "optB88-vdW": -2.4, "BEEF-vdW": -1.8}, "from 2.75 to 3.21 per nm²": {"rev-vdW-DF2": -1.8, "r²SCAN+rVV10": -3.6, "optB88-vdW": -2.7, "BEEF-vdW": -1.0}}, "note": "An added molecule's energy is a small difference between two layers, which magnifies their errors several times."}, "structure_of_one_layer": {"molecules_per_nm²": 3.21, "cell_Å": [[-1.225, 6.366, 0.0], [-4.901, 0.0, 0.0], [0.0, 0.0, 42.0]], "atoms_Å": ["Ni -4.90 1.41 1.00 held", "Ni -3.68 0.71 3.00 held", "Ni -3.66 6.38 5.09", "Ni -2.45 5.62 7.12", "Ni -1.23 3.54 1.00 held", "Ni -4.90 2.83 3.00 held", "Ni -3.66 2.11 5.04", "Ni -2.42 1.39 7.17", "Ni -2.45 5.66 1.00 held", "Ni -1.23 4.95 3.00 held", "Ni -4.90 4.24 4.99", "Ni -3.77 3.51 7.03", "Ni -2.45 1.41 1.00 held", "Ni -1.23 0.71 3.00 held", "Ni -6.13 6.36 5.02", "Ni -4.89 5.67 6.99", "Ni -3.68 3.54 1.00 held", "Ni -2.45 2.83 3.00 held", "Ni -1.22 2.12 5.02", "Ni -4.90 1.38 6.99", "Ni -4.90 5.66 1.00 held", "Ni -3.68 4.95 3.00 held", "Ni -2.47 4.24 5.00", "Ni -1.24 3.54 6.93", "O -1.97 1.94 9.00", "P -2.50 3.35 9.37", "O -3.98 3.53 9.01", "O -1.68 4.51 8.62", "C -2.17 3.60 11.12", "C -2.31 5.07 11.55", "C -1.82 5.21 12.98", "F -0.49 4.83 13.05", "F -2.52 4.36 13.80", "C -1.92 6.65 13.56", "F -1.08 7.46 12.83", "F -3.20 7.10 13.36", "C -1.57 6.77 15.09", "F -0.33 6.24 15.28", "F -2.48 6.04 15.79", "C -1.60 8.23 15.67", "F -2.86 8.72 15.52", "F -0.73 9.02 14.97", "C -1.20 8.31 17.20", "F 0.03 7.75 17.35", "F -2.11 7.59 17.92", "C -1.15 9.77 17.78", "F -0.07 10.41 17.23", "F -2.28 10.45 17.42", "C -1.03 9.81 19.34", "F -0.08 8.93 19.76", "F -2.23 9.45 19.88", "C -0.66 11.22 19.93", "F -0.73 11.15 21.28", "F -1.54 12.16 19.50", "F 0.59 11.59 19.57", "H -1.14 3.24 11.28", "H -2.85 2.95 11.70", "H -3.36 5.41 11.49", "H -1.70 5.73 10.90"]}, "run_times": ["rev-vdW-DF2 relaxation of a molecule in VASP, with the learned potential PET-MAD-S choosing the steps, 3 runs (37 atoms): 749 to 2,086 s each on 32 vCPUs (AMD EPYC).", "single points of a molecule in VASP, in rev-vdW-DF2, optB88-vdW, BEEF-vdW (37 atoms): 1,159 s on 32 vCPUs (AMD EPYC).", "single points of a molecule in VASP, in r²SCAN+rVV10 (37 atoms): 684 s on 32 vCPUs (AMD EPYC).", "rev-vdW-DF2 relaxation of a molecule in VASP, with the learned potential PET-MAD-S choosing the steps (2 atoms): 160 s on 8 vCPUs (AMD EPYC).", "single points of a molecule in VASP, in rev-vdW-DF2, optB88-vdW, BEEF-vdW (2 atoms): 206 s on 8 vCPUs (AMD EPYC).", "single points of a molecule in VASP, in r²SCAN+rVV10 (2 atoms): 183 s on 8 vCPUs (AMD EPYC).", "search over packings with the learned potential PET-MAD-S and D3, 3 runs (59 to 67 atoms): 392 to 409 s each on 16 vCPUs (AMD EPYC).", "rev-vdW-DF2 relaxation in VASP, with the learned potential PET-MAD-S choosing the steps, 9 runs (59 to 67 atoms): 5,764 to 18,063 s each on 32 vCPUs (AMD EPYC).", "rev-vdW-DF2 relaxation in VASP, with the learned potential PET-MAD-S choosing the steps, 7 runs (24 to 32 atoms): 1,903 to 3,690 s each on 16 vCPUs (AMD EPYC, Intel Xeon).", "single points in VASP, in rev-vdW-DF2, optB88-vdW, BEEF-vdW, with spin, 8 runs (24 to 67 atoms): 3,280 to 15,124 s each on 32 vCPUs (AMD EPYC, Intel Xeon).", "single points in VASP, in r²SCAN+rVV10, with spin, 5 runs (24 to 63 atoms): 6,404 to 15,746 s each on 32 vCPUs (AMD EPYC, Intel Xeon).", "single points in VASP, with no result as it passed its time limit: 39,604 s on 32 vCPUs (AMD EPYC).", "single points in VASP, in r²SCAN+rVV10, with spin (67 atoms): 13,565 s on 60 vCPUs (Intel Xeon)."]}